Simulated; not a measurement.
{"formula": "Ba2AlS4", "space_group": "P-1", "property": "Bader charges", "method": {"name": "r²SCAN+rVV10, with Bader's analysis of the density", "program": "our DFT code", "known_error": "In our tests on over 100 crystals, our DFT code's and VASP's mean charges of an element differed by 0.01 e in the median, and by about 0.3 e at most, in perchlorates, where our DFT code's match a calculation with all the electrons."}, "notes": ["Sites are numbered by element in the order of the structure's list, and are given only where an element's atoms differ by 0.05 e or more.", "A Bader charge is not an oxidation state: in a salt it's usually smaller, and in an alloy it also counts how the atoms share the space.", "Our own script averages the atoms' charges, and gives any maximum of the density on a bond between two like atoms of a non-metal or metalloid to those atoms.", "The remaining notes are on the crystal's structure and ground state.", "The gap in r²SCAN+rVV10 is typically 20 to 30% too narrow, by our tests."], "structure": {"cell": {"a": 6.19, "b": 9.874, "c": 12.732, "alpha": 104.14, "beta": 90.32, "gamma": 91.25}, "sites": [["Ba", "2i", 0.2361, 0.0753, 0.384], ["Ba", "2i", 0.2502, 0.4209, 0.1026], ["Ba", "2i", 0.255, 0.9017, 0.853], ["Ba", "2i", 0.2567, 0.6239, 0.4735], ["Al", "2i", 0.1779, 0.8023, 0.1182], ["Al", "2i", 0.3188, 0.2021, 0.6965], ["S", "2i", 0.076, 0.3456, 0.3127], ["S", "2i", 0.1849, 0.2313, 0.8648], ["S", "2i", 0.235, 0.3305, 0.584], ["S", "2i", 0.2455, 0.0231, 0.1155], ["S", "2i", 0.2555, 0.6486, 0.9647], ["S", "2i", 0.2677, 0.9717, 0.6117], ["S", "2i", 0.3182, 0.7469, 0.2682], ["S", "2i", 0.4159, 0.3446, 0.3136]], "relaxed_in": "r²SCAN+rVV10", "starting_structure": "a guess, made by putting other elements into another crystal's structure, and relaxing or resizing it with learned potentials"}, "values": {"mean_charges_e": {"Ba": 1.49, "Al": 2.34, "S": -1.33}, "charges_of_unlike_sites_e": {"Ba1": 1.46, "Ba2": 1.52, "Ba3": 1.5, "Ba4": 1.49, "S1": -0.73, "S2": -1.58, "S3": -1.49, "S4": -1.52, "S5": -1.51, "S6": -1.53, "S7": -1.58, "S8": -0.73}, "mean_basin_volumes_Å3": {"Ba": 26.5, "Al": 5.2, "S": 32.6}}, "ground_state": {"method": "r²SCAN+rVV10", "program": "our DFT code", "energy_above_hull_meV_per_atom": 0, "magnetic_order": "none"}, "run_times": {"this_property": ["Our DFT code, r²SCAN+rVV10 single point with Bader charges (28 atoms, 60 k-points): 37 s on 16 vCPUs (AMD EPYC)."]}}